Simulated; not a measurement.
{"formula": "Mn5NiRh4", "space_group": "P4/mmm", "property": "Bader charges", "method": {"name": "r²SCAN, with Bader's analysis of the density", "program": "our DFT code", "known_error": "In our tests on over 100 crystals, our DFT code's and VASP's mean charges of an element differed by 0.01 e in the median, and by about 0.3 e at most, in perchlorates, where our DFT code's match a calculation with all the electrons."}, "notes": ["Sites are numbered by element in the order of the structure's list, and are given only where an element's atoms differ by 0.05 e or more.", "A Bader charge is not an oxidation state: in a salt it's usually smaller, and in an alloy it also counts how the atoms share the space.", "Our own script averages the atoms' charges, and gives any maximum of the density on a bond between two like atoms of a non-metal or metalloid to those atoms.", "Electrons between the atoms, as in an electride, count as an atom's unless the density has a maximum there.", "The remaining notes are on the crystal's structure and ground state.", "r²SCAN can give a metal moments that are too large, or that the real one lacks, and can choose the wrong order.", "r²SCAN's large moments on Mn made several metals' volumes over 5% too large in our tests."], "values": {"mean_charges_e": {"Mn": 0.77, "Ni": -0.51, "Rh": -0.83}, "charges_of_unlike_sites_e": {"Mn1": 0.81, "Mn2": 0.81, "Mn3": 0.7}, "mean_basin_volumes_Å3": {"Mn": 10.5, "Ni": 14.0, "Rh": 17.3}}, "structure": {"cell": {"a": 3.01, "c": 15.001}, "sites": [["Mn", "1a", 0, 0, 0], ["Mn", "2g", 0, 0, 0.2023], ["Mn", "2g", 0, 0, 0.4045], ["Ni", "1d", 0.5, 0.5, 0.5], ["Rh", "2h", 0.5, 0.5, 0.101], ["Rh", "2h", 0.5, 0.5, 0.3035]], "relaxed_in": "r²SCAN", "starting_structure": "a guess, made by putting other elements into another crystal's structure, and relaxing or resizing it with learned potentials"}, "ground_state": {"method": "r²SCAN", "program": "our DFT code", "energy_above_hull_meV_per_atom": 8, "magnetic_order": "ferromagnetic"}, "run_times": {"this_property": ["Our DFT code, r²SCAN single point with Bader charges (10 atoms, 676 k-points, spin-polarised): 41 s on 16 vCPUs (Intel Xeon)."]}}